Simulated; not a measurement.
{"material": "P4₂/nmc HfO₂(100) on F-43m ErNiSb(110)", "family": "junctions of semiconductors and insulators", "design": {"substrate": "ErNiSb", "film": "HfO2 P4_2/nmc", "fit": 1}, "method": "One abrupt interface between two stoichiometric slabs in vacuum, at 0 K, with the film strained to the substrate. Indices are on the axes of each space group's standard setting. Each crystal was relaxed beforehand in r²SCAN+rVV10 in VASP. The learned potential PET-MAD ranked its faces and endings, and with D3 chose the arrangement, and but for magnetic metals and some other magnets set the film's thinning and inner displacements and each slab's far face, which DFT holds as they are. r²SCAN+rVV10 in our DFT code (PAW, 480 eV, dipole correction) relaxed up to 6 Å on each side of the interface, and the same atoms of each slab alone, for up to three pairs of endings. The values are those of the pair with the highest work of separation less the cost of its two cuts, which is the potential's less what the bare slabs gain in DFT. Band edges are those of the unstrained bulk crystals in HSE06, plus any spin–orbit shift from r²SCAN in VASP, lined up by the atoms' potentials in each slab's middle, and followed to the interface along any field there.", "check_against_measurements": {"summary": "The valence offsets were compared with published measurements on 103 pairs, whatever face was measured, and the conduction offsets on 40, many of them derived from measured gaps. They were 0.91 and 0.93 eV off (root mean square). Half of the valence offsets were within 0.38 eV, but 19 missed by over 1 eV, and the worst by 3.9 eV. Sorted afterwards, those with a face that is said to be made neutral by a partly filled plane, or with a warning of a field, did no better than predicting no change, and those with a gap of over 6 eV were about 1.2 eV off. The work and the dipole are unchecked. About a fifth of the library was added after this comparison: most of its magnets, ordered alloys and semimetals, every crystal of over 24 atoms, and those with Pr, Nd or a noble gas.", "properties": {"valence offset": {"bar": "missed, with a mean error in a change of 0.92 eV, against a bar of 0.35 and 1.76 for predicting no change", "least_change_taken_as_resolved": "0.95 eV"}, "conduction offset": {"bar": "missed, with a mean error in a change of 0.70 eV, against a bar of 0.35 and 1.42 for predicting no change", "least_change_taken_as_resolved": "0.95 eV"}}}, "known_limit": "Where our DFT code holds a lanthanide's 4f shell in the core, it uses pslibrary's PAW files with an added f projector. That projector was set by agreement with VASP, so a repeat in VASP isn't wholly independent.", "warnings": ["The 4f electrons of Er are held in the core, as for a trivalent atom, by pslibrary's PAW files with an added f projector that was set by agreement with VASP.", "Nothing tests how far the two crystals would react in time, or whether this interface could be grown. Other faces, endings or oxygen contents can give very different values."], "caution": "Some of these results are doubtful; see the notes after them.", "substrate": {"formula": "ErNiSb", "space_group": "F-43m", "lattice_lengths_A": [6.252, 6.252, 6.252], "face": "(110)", "cells_in_the_ending": 1, "outer_planes_before_relaxing": "ErNiSb, ErNiSb at 2.2 Å", "on_the_relaxed_bare_face": "each element's outermost atom lies at a depth of 0.0 Å for Sb, 0.1 Å for Er and 0.3 Å for Ni", "hse06_gap_eV": 0.4, "r2scan_rvv10_gap_without_spin_orbit_coupling_eV": 0.38, "spin_orbit_coupling_included": true, "bare_ionisation_energy_eV": 3.9, "bare_electron_affinity_eV": 3.5}, "film": {"formula": "HfO2", "space_group": "P4_2/nmc", "lattice_lengths_A": [3.564, 3.564, 5.152], "face": "(100)", "cells_in_the_ending": 1, "outer_planes_before_relaxing": "HfO₂, HfO₂ at 1.8 Å", "on_the_relaxed_bare_face": "each element's outermost atom lies at a depth of 0.0 Å for O and 0.3 Å for Hf", "note": "The lattice lengths are the unstrained crystal's, and the bare levels the strained film's.", "hse06_gap_eV": 6.3, "r2scan_rvv10_gap_without_spin_orbit_coupling_eV": 5.16, "spin_orbit_coupling_included": true, "bare_ionisation_energy_eV": 7.01, "bare_electron_affinity_eV": 0.7}, "fit": "3 cells of HfO₂(100) on 2 of ErNiSb(110), with [011] along [001], in 55.3 Å² and 159 atoms; the film is strained by +1.3% and −0.9% in the plane and −0.4% along its normal", "values": {"valence_offset_eV": -4.58, "conduction_offset_eV": 1.33, "work_of_separation_J_per_m2": 2.02, "shortest_distance_across_A": 2.06, "interface_dipole_eV": -1.47, "alignment": "straddling (type I), with the lower conduction edge in ErNiSb and the higher valence edge in ErNiSb"}, "standard_errors": {}, "definitions": {"valence_offset_eV": "The film's valence edge less the substrate's.", "conduction_offset_eV": "The film's conduction edge less the substrate's.", "work_of_separation_J_per_m2": "The energy to part the interface into two relaxed slabs, with the film still strained.", "shortest_distance_across_A": "The shortest distance between an atom of the substrate and one of the film.", "interface_dipole_eV": "How far joining raises the film's levels against the substrate's, from where a common vacuum level puts them."}, "search": ["the learned potential PET-MAD, with D3's dispersion, relaxed 32 placings, and has a work of separation of 2.17 J/m² for this one", "ErNiSb ends, before relaxing and in one cell of its face, in ErNiSb, ErNiSb at 2.2 Å", "HfO₂ ends, before relaxing and in one cell of its face, in HfO₂, HfO₂ at 1.8 Å", "the potential has no spin, and was given Y in place of Er"], "other_endings": [], "bonding": "shortest distance across 2.06 Å (O–Ni, the film's atom first); contacts within 1.17 times their covalent radii and 0.7 Å of both atoms' shortest: O–Ni 1.8 per nm² at 2.06 Å, O–Er 9.0 per nm² at 2.25–2.46 Å, Hf–Ni 1.8 per nm² at 2.63 Å, Hf–Sb 3.6 per nm² at 2.96–3.58 Å", "structure": {"cell_A": [[0.0, 6.252, 0.0], [-8.841, 0.0, 0.0], [0.0, 0.0, 53.76]], "symbols": "Er Ni Sb Er Ni Sb Er Ni Sb Er Ni Sb Er Ni Sb Er Ni Sb Er Ni Sb Er Ni Sb Er Ni Sb Er Ni Sb Er Ni Sb Er Ni Sb Er Ni Sb Er Ni Sb Er Ni Sb Er Ni Sb Er Ni Sb Er Ni Sb Er Ni Sb Er Ni Sb Hf O O Hf O O Hf O O Hf O O Hf O O Hf O O Hf O O Hf O O Hf O O Hf O O Hf O O Hf O O Hf O O Hf O O Hf O O Hf O O Hf O O Hf O O Hf O O Hf O O Hf O O Hf O O Hf O O Hf O O Hf O O Hf O O Hf O O Hf O O Hf O O Hf O O Hf O O Hf O O Hf O O", "substrate_atoms": 60, "positions_from_the_learned_potential_A": [[-2.21, 3.18, 6.61], [-4.42, 1.49, 6.8], [-2.21, 0.06, 6.55], [-4.42, 0.0, 8.88], [-2.21, 4.66, 8.87], [-4.42, 3.14, 8.85], [-2.21, 3.13, 11.12], [-4.42, 1.56, 11.12], [-2.21, 0.0, 11.12], [-4.42, 6.25, 13.33], [-2.21, 4.69, 13.33], [-4.42, 3.13, 13.33], [-2.21, 3.13, 15.54], [-4.42, 1.56, 15.54], [-2.21, 0.0, 15.54], [-4.42, 0.0, 17.75], [-2.21, 4.69, 17.75], [-4.42, 3.13, 17.75], [-2.21, 3.13, 19.96], [-4.42, 1.56, 19.96], [-2.21, 0.0, 19.96], [-4.44, 0.0, 22.22], [-2.2, 4.7, 22.17], [-4.42, 3.13, 22.18], [-2.23, 3.12, 24.42], [-4.43, 1.55, 24.39], [-2.17, 0.01, 24.4], [-4.39, 0.15, 26.76], [-2.2, 4.71, 26.48], [-4.36, 3.28, 26.79], [-6.63, 3.18, 6.61], [-0.0, 1.49, 6.8], [-6.63, 0.06, 6.55], [-8.84, 0.0, 8.88], [-6.63, 4.66, 8.87], [-0.0, 3.14, 8.85], [-6.63, 3.13, 11.12], [0.0, 1.56, 11.12], [-6.63, 0.0, 11.12], [-8.84, 6.25, 13.33], [-6.63, 4.69, 13.33], [0.0, 3.13, 13.33], [-6.63, 3.13, 15.54], [0.0, 1.56, 15.54], [-6.63, 0.0, 15.54], [0.0, 0.0, 17.75], [-6.63, 4.69, 17.75], [-8.84, 3.13, 17.75], [-6.63, 3.13, 19.96], [-8.84, 1.56, 19.96], [-6.63, 0.0, 19.96], [-8.82, 0.0, 22.22], [-6.64, 4.68, 22.19], [-8.84, 3.12, 22.2], [-6.59, 3.15, 24.44], [-0.0, 1.5, 24.53], [-6.68, 0.04, 24.53], [-0.1, 0.06, 27.25], [-6.56, 4.69, 26.57], [-8.83, 3.22, 26.55], [-5.96, 5.36, 46.89], [-8.08, 5.23, 47.21], [-6.69, 3.26, 47.15], [-0.04, 0.11, 45.61], [-6.73, 0.2, 45.36], [-5.23, 4.33, 45.34], [-5.74, 5.03, 43.43], [-7.75, 4.76, 43.42], [-6.28, 2.69, 43.58], [-8.65, 6.03, 41.75], [-6.58, 6.24, 41.75], [-5.1, 4.14, 41.75], [-5.7, 5.0, 39.98], [-7.77, 4.79, 39.98], [-6.3, 2.72, 39.98], [-8.65, 6.03, 38.2], [-6.58, 6.24, 38.2], [-5.1, 4.14, 38.2], [-5.7, 5.0, 36.43], [-7.77, 4.79, 36.43], [-6.3, 2.72, 36.43], [-8.65, 6.03, 34.65], [-6.58, 6.24, 34.65], [-5.1, 4.14, 34.65], [-5.66, 5.0, 32.9], [-7.72, 4.85, 32.92], [-6.24, 2.81, 32.8], [-8.72, 6.16, 31.0], [-6.61, 6.2, 30.94], [-4.82, 4.32, 30.96], [-5.97, 4.92, 29.33], [-8.04, 5.04, 29.2], [-6.56, 2.91, 29.56], [-0.07, 3.28, 46.89], [-2.19, 3.15, 47.21], [-0.79, 1.18, 47.15], [-2.98, 4.28, 45.61], [-0.84, 4.36, 45.36], [-8.18, 2.25, 45.34], [-8.68, 2.95, 43.43], [-1.85, 2.67, 43.42], [-0.38, 0.6, 43.58], [-2.75, 3.95, 41.75], [-0.69, 4.15, 41.75], [-8.05, 2.06, 41.75], [-8.65, 2.92, 39.98], [-1.87, 2.71, 39.98], [-0.4, 0.64, 39.98], [-2.75, 3.95, 38.2], [-0.69, 4.15, 38.2], [-8.05, 2.06, 38.2], [-8.65, 2.92, 36.43], [-1.87, 2.71, 36.43], [-0.4, 0.64, 36.43], [-2.75, 3.95, 34.65], [-0.69, 4.15, 34.65], [-8.05, 2.06, 34.65], [-8.63, 3.04, 32.95], [-1.91, 2.74, 32.79], [-0.61, 0.49, 32.84], [-2.74, 3.91, 31.2], [-0.58, 4.19, 31.2], [-8.12, 1.98, 31.27], [-8.72, 3.04, 29.55], [-2.02, 3.06, 29.46], [-0.49, 1.01, 29.33], [-3.01, 1.19, 46.89], [-5.13, 1.07, 47.21], [-3.74, 5.35, 47.15], [-5.93, 2.19, 45.61], [-3.78, 2.28, 45.36], [-2.28, 0.16, 45.34], [-2.79, 0.87, 43.43], [-4.8, 0.59, 43.42], [-3.33, 4.77, 43.58], [-5.7, 1.86, 41.75], [-3.63, 2.07, 41.75], [-2.15, 6.23, 41.75], [-2.76, 0.83, 39.98], [-4.82, 0.63, 39.98], [-3.35, 4.8, 39.98], [-5.7, 1.86, 38.2], [-3.63, 2.07, 38.2], [-2.15, 6.23, 38.2], [-2.76, 0.83, 36.43], [-4.82, 0.63, 36.43], [-3.35, 4.8, 36.43], [-5.7, 1.86, 34.65], [-3.63, 2.07, 34.65], [-2.15, 6.23, 34.65], [-2.77, 0.78, 32.9], [-4.89, 0.64, 32.85], [-3.34, 4.89, 32.93], [-5.76, 1.84, 31.09], [-3.71, 2.01, 31.07], [-2.27, 6.07, 30.89], [-2.71, 1.11, 29.36], [-4.67, 0.31, 29.08], [-2.32, 0.07, 27.68]], "relaxed_positions_A": [[-2.21, 3.18, 6.61], [-4.42, 1.49, 6.8], [-2.21, 0.06, 6.55], [-4.42, 0.0, 8.88], [-2.21, 4.66, 8.87], [-4.42, 3.14, 8.85], [-2.21, 3.13, 11.12], [-4.42, 1.56, 11.12], [-2.21, 0.0, 11.12], [-4.42, 6.25, 13.33], [-2.21, 4.69, 13.33], [-4.42, 3.13, 13.33], [-2.21, 3.13, 15.54], [-4.42, 1.56, 15.54], [-2.21, 0.0, 15.54], [-4.42, 0.0, 17.75], [-2.21, 4.69, 17.75], [-4.42, 3.13, 17.75], [-2.21, 3.13, 19.96], [-4.42, 1.56, 19.96], [-2.21, 0.0, 19.96], [-4.44, -0.01, 22.19], [-2.21, 4.7, 22.14], [-4.42, 3.13, 22.14], [-2.23, 3.09, 24.34], [-4.43, 1.53, 24.34], [-2.17, -0.01, 24.34], [-4.41, 0.09, 26.64], [-2.19, 4.64, 26.39], [-4.36, 3.22, 26.64], [-6.63, 3.18, 6.61], [-0.0, 1.49, 6.8], [-6.63, 0.06, 6.55], [-8.84, 0.0, 8.88], [-6.63, 4.66, 8.87], [-0.0, 3.14, 8.85], [-6.63, 3.13, 11.12], [0.0, 1.56, 11.12], [-6.63, 0.0, 11.12], [-8.84, 6.25, 13.33], [-6.63, 4.69, 13.33], [0.0, 3.13, 13.33], [-6.63, 3.13, 15.54], [0.0, 1.56, 15.54], [-6.63, 0.0, 15.54], [0.0, 0.0, 17.75], [-6.63, 4.69, 17.75], [-8.84, 3.13, 17.75], [-6.63, 3.13, 19.96], [-8.84, 1.56, 19.96], [-6.63, 0.0, 19.96], [-8.83, -0.01, 22.17], [-6.63, 4.68, 22.16], [-8.83, 3.12, 22.17], [-6.58, 3.11, 24.36], [0.01, 1.52, 24.41], [-6.68, 0.03, 24.45], [-0.14, 0.06, 27.07], [-6.55, 4.72, 26.54], [-8.81, 3.25, 26.4], [-6.0, 5.4, 46.69], [-8.12, 5.27, 47.01], [-6.73, 3.3, 46.95], [-0.08, 0.15, 45.41], [-6.77, 0.24, 45.17], [-5.27, 4.37, 45.14], [-5.78, 5.07, 43.23], [-7.79, 4.79, 43.23], [-6.32, 2.73, 43.38], [-8.69, 6.07, 41.56], [-6.62, 6.27, 41.56], [-5.14, 4.18, 41.56], [-5.75, 5.04, 39.78], [-7.81, 4.83, 39.78], [-6.34, 2.76, 39.78], [-8.69, 6.07, 38.01], [-6.62, 6.27, 38.01], [-5.14, 4.18, 38.01], [-5.75, 5.04, 36.23], [-7.81, 4.83, 36.23], [-6.34, 2.76, 36.23], [-8.69, 6.07, 34.46], [-6.62, 6.27, 34.46], [-5.14, 4.18, 34.46], [-5.7, 5.0, 32.63], [-7.72, 4.82, 32.84], [-6.23, 2.79, 32.57], [-8.84, 6.24, 30.75], [-6.71, 6.21, 30.83], [-4.82, 4.42, 30.75], [-6.08, 4.98, 29.11], [-8.16, 5.1, 29.05], [-6.62, 2.98, 29.41], [-0.11, 3.31, 46.69], [-2.23, 3.19, 47.01], [-0.83, 1.22, 46.95], [-3.02, 4.31, 45.41], [-0.88, 4.4, 45.17], [-8.22, 2.29, 45.14], [-8.73, 2.99, 43.23], [-1.89, 2.71, 43.23], [-0.42, 0.64, 43.38], [-2.79, 3.98, 41.56], [-0.73, 4.19, 41.56], [-8.09, 2.1, 41.56], [-8.69, 2.95, 39.78], [-1.92, 2.75, 39.78], [-0.44, 0.67, 39.78], [-2.79, 3.98, 38.01], [-0.73, 4.19, 38.01], [-8.09, 2.1, 38.01], [-8.69, 2.95, 36.23], [-1.92, 2.75, 36.23], [-0.44, 0.67, 36.23], [-2.79, 3.98, 34.46], [-0.73, 4.19, 34.46], [-8.09, 2.1, 34.46], [-8.68, 3.06, 32.74], [-1.94, 2.75, 32.63], [-0.61, 0.51, 32.66], [-2.78, 3.97, 31.01], [-0.63, 4.25, 31.07], [-8.19, 2.01, 31.06], [-8.78, 3.1, 29.36], [-2.05, 3.13, 29.29], [-0.54, 1.09, 29.08], [-3.06, 1.23, 46.69], [-5.17, 1.1, 47.01], [-3.78, 5.39, 46.95], [-5.97, 2.23, 45.41], [-3.82, 2.32, 45.17], [-2.33, 0.2, 45.14], [-2.83, 0.9, 43.23], [-4.84, 0.63, 43.23], [-3.37, 4.81, 43.38], [-5.74, 1.9, 41.56], [-3.68, 2.11, 41.56], [-2.2, 6.27, 41.56], [-2.8, 0.87, 39.78], [-4.86, 0.66, 39.78], [-3.39, 4.84, 39.78], [-5.74, 1.9, 38.01], [-3.68, 2.11, 38.01], [-2.2, 6.27, 38.01], [-2.8, 0.87, 36.23], [-4.86, 0.66, 36.23], [-3.39, 4.84, 36.23], [-5.74, 1.9, 34.46], [-3.68, 2.11, 34.46], [-2.2, 6.27, 34.46], [-2.81, 0.82, 32.67], [-4.9, 0.63, 32.67], [-3.36, 4.9, 32.75], [-5.78, 1.8, 30.82], [-3.74, 2.08, 30.94], [-2.3, 6.17, 30.71], [-2.79, 1.2, 29.14], [-4.77, 0.45, 29.02], [-2.38, 0.05, 27.59]], "largest_force_eV_per_A": 0.077}, "notes_on_the_results": {"warnings": ["The joined cell has next to no gap in r²SCAN, so the offsets depend on how the states there are filled.", "The joined cell has rearranged, moving an atom of O in HfO₂ by 2.3 Å, and another search could end elsewhere.", "The crystals have begun to react or mix, and the values include that. These atoms have lost at least half of their shortest bonds to their own crystal, and are bonded to the other: 1 O of HfO₂ (from Hf to Ni)."]}, "run_times": ["structure search with the learned potential PET-MAD and D3 (159 atoms): 302 s on 16 vCPUs (AMD EPYC).", "r²SCAN+rVV10 potentials and edges of a bulk crystal in our DFT code, 2 runs (3 to 6 atoms): 4 to 5 s each on 16 vCPUs (AMD EPYC).", "HSE06 band edges of a bulk crystal in our DFT code (3 atoms): 26 s on 16 vCPUs (AMD EPYC).", "HSE06 band edges of a bulk crystal in our DFT code (6 atoms): 7 s on 16 vCPUs (AMD EPYC).", "r²SCAN+rVV10 relaxation of a slab in our DFT code, 3 runs (60 to 159 atoms): 129 to 2,314 s each on 16 vCPUs (Intel Xeon).", "r²SCAN+rVV10 single point of a slab in our DFT code, 3 runs (60 to 159 atoms): 111 to 703 s each on 16 vCPUs (Intel Xeon)."]}